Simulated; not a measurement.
{"series": "Local modes of N on a site of O paired with another defect, in rutile SnO₂", "what_changes": "the partner, with the pair's charge", "about": "These values are gathered from the members' own records, and the series may have further members that aren't given here. A pair of members is compared in the methods that have both. The methods disagree on it if two put it in opposite orders, each by more than any stated margin, and it's otherwise too close to tell if one is within that margin. Signs are counted likewise. A percentage is null where the mean size is within the margin. Agreement between methods doesn't show that they're right.", "quantities": [{"quantity": "the harmonic wavenumber of the highest local vibrational mode of the defect's light atoms and their neighbours, in cm⁻¹", "methods_and_checks": ["Plane-wave PAW DFT in VASP, by finite displacements, in cells of 64 to 224 sites. Each method relaxes the defect itself, on one fixed lattice. A mode counts as local only outside the host's phonon bands, so a defect with none may still vibrate faster than one whose mode lies in a gap between them. Another method's value is for the mode that is highest in r²SCAN, though it may not be that method's own highest. It's r²SCAN's value times their ratio, which may be from a smaller cell or fewer k-points. A small v is a vacancy. For modes of heavier atoms, r²SCAN passed a check against 45 measured lines in semiconductors, with none in an oxide. It found no mode for one. Its harmonic values of the rest were 2.0% off on average and 9% at worst, and its changes between defects in one host were 8% off, with the right sign in 269 of the 270 that were over 3%. HSE06 was about 2% off, and PBEsol and RPBE 3 to 4% too low."], "members": [{"member": "N_O–v_O(+1)", "note": "In r²SCAN it lies 7% above the host's phonon bands. The light atom with the largest share is N (89%), which is nearest to Sn at 1.98 Å and Sn at 1.98 Å.", "r²SCAN": 830.0, "HSE06": 842.0, "PBEsol": 810.0, "RPBE": 818.0}, {"member": "N_O–N_O(+2)", "note": "In r²SCAN it lies 71% above the host's phonon bands. The light atom with the largest share is N (51%), which is nearest to N at 1.29 Å and Sn at 2.24 Å.", "r²SCAN": 1324.0, "HSE06": 1397.0, "PBEsol": 1343.0, "RPBE": 1320.0}, {"member": "N_O–N_O(-1)", "note": "In r²SCAN it lies 8% above the host's phonon bands. The light atom with the largest share is N (80%), which is nearest to Sn at 2.03 Å and Sn at 2.05 Å.", "r²SCAN": 838.0, "HSE06": 869.0, "PBEsol": 788.0, "RPBE": 796.0}, {"member": "F_O–N_O(0)", "note": "In r²SCAN it lies 6% above the host's phonon bands, but so near them that the longest longitudinal optical waves, which the cell lacks, may reach it. The light atom with the largest share is N (82%), which is nearest to Sn at 1.99 Å and Sn at 1.99 Å.", "r²SCAN": 818.0, "HSE06": 817.0, "PBEsol": 795.0, "RPBE": 811.0}, {"member": "Al_Sn–N_O(+4)", "note": "In r²SCAN it lies 65% above the host's phonon bands. The light atom with the largest share is N (51%), which is nearest to O at 1.26 Å and O at 1.27 Å.", "r²SCAN": 1275.0, "HSE06": 1376.0, "PBEsol": 1242.0, "RPBE": 1228.0}, {"member": "N_O–Zn_Sn(+2)", "note": "In r²SCAN it lies 34% above the host's phonon bands. The light atom with the largest share is N (55%), which is nearest to O at 1.36 Å and O at 1.38 Å.", "r²SCAN": 1037.0, "HSE06": 1119.0, "PBEsol": 1010.0, "RPBE": 993.0}, {"member": "N_O–Zn_Sn(+3)", "note": "In r²SCAN it lies 64% above the host's phonon bands. The light atom with the largest share is N (52%), which is nearest to O at 1.26 Å and O at 1.27 Å.", "r²SCAN": 1268.0, "HSE06": 1371.0, "PBEsol": 1235.0, "RPBE": 1223.0}, {"member": "Ga_Sn–N_O(+4)", "note": "In r²SCAN it lies 64% above the host's phonon bands. The light atom with the largest share is N (51%), which is nearest to O at 1.26 Å and O at 1.27 Å.", "r²SCAN": 1273.0, "HSE06": 1373.0, "PBEsol": 1239.0, "RPBE": 1226.0}, {"member": "N_O–Nb_Sn(0)", "note": "In r²SCAN it lies 15% above the host's phonon bands. The light atom with the largest share is N (78%), which is nearest to Nb at 1.86 Å and Sn at 2.08 Å.", "r²SCAN": 892.0, "HSE06": 904.0, "PBEsol": 871.0, "RPBE": 885.0}, {"member": "In_Sn–N_O(+3)", "note": "In r²SCAN it lies 40% above the host's phonon bands. The light atom with the largest share is N (54%), which is nearest to O at 1.35 Å and O at 1.38 Å.", "r²SCAN": 1080.0, "HSE06": 1165.0, "PBEsol": 1053.0, "RPBE": 1033.0}, {"member": "In_Sn–N_O(+4)", "note": "In r²SCAN it lies 65% above the host's phonon bands. The light atom with the largest share is N (52%), which is nearest to O at 1.26 Å and O at 1.28 Å.", "r²SCAN": 1281.0, "HSE06": 1383.0, "PBEsol": 1250.0, "RPBE": 1241.0}, {"member": "N_O–Sb_Sn(0)", "note": "In r²SCAN it lies 13% above the host's phonon bands. The light atom with the largest share is N (85%), which is nearest to Sb at 1.97 Å and Sn at 2.03 Å.", "r²SCAN": 873.0, "HSE06": 873.0, "PBEsol": 848.0, "RPBE": 864.0}, {"member": "N_O–Ta_Sn(0)", "note": "In r²SCAN it lies 17% above the host's phonon bands. The light atom with the largest share is N (79%), which is nearest to Ta at 1.89 Å and Sn at 2.06 Å.", "r²SCAN": 904.0, "HSE06": 910.0, "PBEsol": 883.0, "RPBE": 897.0}], "agreement": {"margin": 10.0, "all methods": {"on_each_member's_sign": {"agree": 13, "disagree": 0}, "on_each_pair's_order": {"agree": 68, "disagree": 2, "too_close_to_tell": 8}}, "HSE06 against r²SCAN": {"on_each_member's_sign": {"agree": 13, "disagree": 0}, "on_each_pair's_order": {"agree": 70, "disagree": 0, "too_close_to_tell": 8}, "mean_difference": 54.3, "mean_absolute_difference_as_percent_of_the_mean_size": 5.2, "mean_absolute_difference_in_changes_between_members_as_percent_of_their_mean_size": 21.5}, "PBEsol against r²SCAN": {"on_each_member's_sign": {"agree": 13, "disagree": 0}, "on_each_pair's_order": {"agree": 71, "disagree": 0, "too_close_to_tell": 7}, "mean_difference": -25.1, "mean_absolute_difference_as_percent_of_the_mean_size": 2.7, "mean_absolute_difference_in_changes_between_members_as_percent_of_their_mean_size": 6.4}, "RPBE against r²SCAN": {"on_each_member's_sign": {"agree": 13, "disagree": 0}, "on_each_pair's_order": {"agree": 70, "disagree": 1, "too_close_to_tell": 7}, "mean_difference": -27.5, "mean_absolute_difference_as_percent_of_the_mean_size": 2.6, "mean_absolute_difference_in_changes_between_members_as_percent_of_their_mean_size": 9.1}}}]}